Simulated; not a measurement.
{"property": "binding of a point defect to a dislocation", "host": "W", "host_structure": "bcc", "dislocation": "⟨100⟩ edge dislocation", "burgers_vector": "⟨100⟩, 3.15 Å long", "line": "⟨011⟩", "glide_plane": "{011}", "defect": "Fe in place of W", "series": ["Substitutes for W, and its vacancy, at the ⟨100⟩ edge dislocation in W, by defect", "Fe in place of W at the dislocations of W, by dislocation", "Substitutional Fe at the ⟨100⟩ edge dislocation in bcc elements, by host"], "definition": "The defect's energy in the perfect crystal less that at its best place found at the core, each over the same cell without it, so that a positive value means attraction. The defect is defined by the atoms added and removed, and may take any shape.", "cell": "A periodic cell of 588 atoms, 8.9 Å long along the line, has two straight dislocations of opposite sign. Each lies 20 Å from the nearest other, and the cell was strained to cancel its mean normal stresses across the line, which leaves shear stresses of up to 0.7 GPa. One dislocation takes the defect.", "method": "Plane-wave PAW DFT in our DFT code, at 0 K, with no vibrations or spin–orbit coupling. Every run has a cutoff of 330 eV (the middle of its fade, and below the program's default for many elements), with our DFT code's larger frozen core for W, and Gaussian smearing of 0.25 eV. PBEsol relaxed the structures, at its own lattice. The values in r²SCAN and RPBE are single points on those, scaled to each one's own volume. Each supercell's energy follows our DFT code's search for lower electronic states, magnetic ones included. The reference is a perfect supercell of 252 atoms with the same length along the line. Forces are under 0.02 eV/Å, with the atoms over 11 Å across the line from the defect held, on a 1×1×2 k-mesh that is shifted by a quarter step. Half-shifted meshes of 2×2×7 and 3×3×7 in the two cells, run from the same moments with no new search, change PBEsol's binding by -0.02 eV, which is added to each method's value. They also decide between places within 0.08 eV.", "search": "At the core the learned potential PET-OMat made 47 relaxations, from unlike sites and from random leaps. DFT relaxed 3 structures: the lowest of those and some sites picked for their strain or bonding. The perfect crystal was searched likewise, with 1 in DFT.", "known_errors": "This kind of calculation narrowly missed its check against measurements. r²SCAN gave 9 of 13 bindings within a factor of 1.5 (median error 18%), while H in Al, N in Fe, O in Ta and Ag in Al were 36 to 70% too weak. Differences between like cases had 13 of 16 signs right, but a median error of 53%, where 50% was allowed. That covers only the hosts Al, Fe, Ni, Cu, Ag, Ta and W. In a test with embedded-atom potentials, this cell bound a vacancy 3% more strongly in W and 0% more strongly in Fe than a cell over twice as wide. In 5 DFT repeats, a line at least half as long again changed the binding by 0.015 eV (3%) on average. In 11 random cases, a search twice as wide and from another seed changed none by over 0.03 eV (3%). On nine bindings in Al, Cu, Mo and W, eight of them in smaller cells, r²SCAN in VASP differed by 0.012 eV (2%) on average, and by at most 0.035 eV (9%). On 27 in Al, Nb and Ta it differed by 0.029 eV (4%) on average, and most for Fe, whose moments differed too: by 0.12 eV (14%) in Ta, and by 0.23 eV in Nb, where our DFT code found no binding. In 58 tests of r²SCAN, PBEsol and RPBE on small cells, these settings gave forces within 0.5% of those at 600 eV with the default cores.", "doubts": ["Some of these results are doubtful; see the notes after them."], "binding_energy_eV": {"PBEsol": 2.12, "r²SCAN": 1.67, "RPBE": 1.76}, "agreement": "All find attraction. They span 0.45 eV, or 24% of their mean size.", "by_place": {"about": "PBEsol's binding at each unlike place that it relaxed, on the relaxations' mesh, plus the finer meshes' change of the best place's binding. So the other rows can be 0.1 eV off.", "columns": ["x from the core's middle (Å)", "y", "the clean site's volume (% over the crystal's)", "nearest atoms", "binding (eV)"], "rows": [[0.8, -1.6, -5.7, "11 W at 2.45–2.98 Å", 2.12], [1.8, 1.0, 24.5, "6 W at 2.41–3.01 Å", 0.21], [16.0, -0.6, -0.1, "14 W at 2.70–3.14 Å", 0.0, "between the dislocations"]]}, "structures_in_PBEsol": {"about": "Of the main states. Atoms are given in Å from the guest, with z along the line, and at the core y normal to {011}. The crystal's nearest neighbours are 2.73 Å apart. A Löwdin charge depends on its basis, and suits only a comparison of the two places.", "clean_core": {"atoms_unlike_the_crystal's_by_common_neighbour_analysis_in_4.46_ang_of_line": {"other": 10}}, "at_the_core": {"ang_from_the_core's_middle": 1.8, "side": "the extra half-plane's (compressed)", "clean_site's_Voronoi_volume_percent_over_the_crystal's": -5.7, "nearest_atoms": "11 W at 2.45–2.98 Å", "ang_off_its_site": 0.17, "host_atoms_that_moved_over_0.3_bonds": 0, "Lowdin_charge_e": 0.33, "moment_added_to_the_cell_muB": 0.0, "atoms": ["Fe 0.00 0.00 0.00", "W -1.52 -1.92 0.00", "W 1.47 -1.96 0.00", "W 0.46 2.43 0.00", "W 1.29 0.32 -2.21", "W 1.29 0.32 2.21", "W -1.37 0.38 -2.17", "W -1.37 0.38 2.17", "W 2.72 0.44 0.00", "W -2.74 0.54 0.00", "W -0.02 -2.00 -2.21", "W -0.02 -2.00 2.21"]}, "in_the_perfect_crystal": {"nearest_atoms": "14 W at 2.71–3.13 Å", "ang_off_its_site": 0.0, "host_atoms_that_moved_over_0.3_bonds": 0, "Lowdin_charge_e": 0.52, "moment_added_to_the_cell_muB": 2.6, "guest's_Hirshfeld_moment_muB": 2.18, "atoms": ["Fe 0.00 0.00 0.00", "W 1.56 -2.21 0.00", "W -1.56 2.21 0.00", "W -1.57 -2.22 0.00", "W 1.57 2.22 0.00", "W 1.57 0.00 2.22", "W -1.57 0.00 -2.22", "W 1.57 0.00 -2.22", "W -1.57 0.00 2.22", "W 3.13 0.00 0.00", "W -3.13 0.00 0.00", "W 0.00 2.21 -2.22", "W 0.00 -2.21 2.22", "W 0.00 -2.21 -2.22", "W 0.00 2.21 2.22"]}}, "notes_on_the_results": {"doubts": ["The defect's moment at the core is 1.9 μB in r²SCAN, but its structure was relaxed with 0.0."]}, "run_times": ["PBEsol relaxation of the host alone in the dipole's cell, with a search for lower electronic states, in our DFT code (588 atoms): 131 s on one H200.", "a search of a defect's sites and shapes, with the learned potential PET-OMat, 2 runs (252 to 588 atoms): 74 to 116 s each on 16 vCPUs (Intel Xeon).", "PBEsol relaxation of the defect in the dipole's cell, with a search for lower electronic states, in our DFT code, 3 runs (588 atoms): 107 to 148 s each on one H100.", "PBEsol single point of the host alone in the dipole's cell, on a finer mesh, in our DFT code (588 atoms): 66 s on one H200.", "PBEsol single point of the defect in the dipole's cell, on a finer mesh, in our DFT code (588 atoms): 70 s on one H100.", "r²SCAN single point of the defect in the dipole's cell, with a search for lower electronic states, in our DFT code (588 atoms): 98 s on one H100.", "r²SCAN single point of the host alone in the dipole's cell, with a search for lower electronic states, in our DFT code (588 atoms): 182 s on one H200.", "RPBE single point of the defect in the dipole's cell, with a search for lower electronic states, in our DFT code (588 atoms): 109 s on one H100.", "RPBE single point of the host alone in the dipole's cell, with a search for lower electronic states, in our DFT code (588 atoms): 100 s on one H200.", "PBEsol relaxation of the host alone in the perfect supercell, with a search for lower electronic states, in our DFT code (252 atoms): 553 s on 16 vCPUs (AMD EPYC).", "PBEsol relaxation of the defect in the perfect supercell, with a search for lower electronic states, in our DFT code (252 atoms): 25 s on one H100.", "PBEsol single point of the host alone in the perfect supercell, on a finer mesh, in our DFT code (252 atoms): 38 s on one H200.", "PBEsol single point of the defect in the perfect supercell, on a finer mesh, in our DFT code (252 atoms): 51 s on one H100.", "r²SCAN single point of the defect in the perfect supercell, with a search for lower electronic states, in our DFT code (252 atoms): 23 s on one H100.", "r²SCAN single point of the host alone in the perfect supercell, with a search for lower electronic states, in our DFT code (252 atoms): 1,137 s on 16 vCPUs (AMD EPYC).", "RPBE single point of the defect in the perfect supercell, with a search for lower electronic states, in our DFT code (252 atoms): 20 s on one H100.", "RPBE single point of the host alone in the perfect supercell, with a search for lower electronic states, in our DFT code (252 atoms): 642 s on 16 vCPUs (AMD EPYC)."]}